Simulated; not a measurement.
{"formula": "Fr2PtSe2", "space_group": "Immm", "property": "electric field gradients and quadrupole couplings", "method": {"name": "r²SCAN+rVV10", "program": "dft", "known_error": "In our tests on 74 crystals, 83 quadrupole couplings of various elements lay typically 10% from the measured ones, and within 25% four times in five, though small ones can be far off."}, "notes": ["The gradients are for atoms at rest. Vzz is the tensor's principal value of largest size.", "Spin–orbit coupling is left out, which can move the gradients at and beside Pt. In our tests it moved some heavy elements' by next to nothing, and Bi's in Bi₂Se₃ by over half.", "We haven't compared a gradient at Fr with measurement, so the known error doesn't cover it.", "The remaining notes are on the crystal's structure and ground state.", "Nearly all the compounds of Fr from which the hull is built are copies of like elements' compounds, so a missing competing phase is likelier than usual.", "The gap in r²SCAN+rVV10 is typically 20 to 30% too narrow, by our tests."], "caution": "Some of these results are doubtful; see the notes after them.", "structure": {"cell": {"a": 3.856, "b": 7.837, "c": 10.865}, "sites": [["Fr", "4i", 0, 0, 0.3047], ["Pt", "2b", 0, 0.5, 0.5], ["Se", "4g", 0, 0.2041, 0]], "relaxed_in": "r²SCAN+rVV10", "starting_structure": "a guess, made by putting other elements into another crystal's structure, with its cell estimated from like compounds, by learned potentials and a fit to DFT's volumes"}, "values": {"sites": {"Fr": {"Vzz_1e21_V_per_m2": -18.9, "asymmetry": 0.9, "Vzz_axis": "along c"}, "Pt": {"Vzz_1e21_V_per_m2": null}, "Se": {"Vzz_1e21_V_per_m2": -24.5, "asymmetry": 0.46}}}, "ground_state": {"method": "r²SCAN+rVV10", "program": "dft", "energy_above_hull_meV_per_atom": 0, "magnetic_order": "none"}, "notes_on_the_results": {"notes": ["In 10²¹ V/m², Vzz comes out as −6.79 (asymmetry 0.41) at Pt. That isn't given as a value, since it's what is left of large parts that cancel, on which our codes have disagreed.", "Where the asymmetry is near 1, Vzz's sign and axis say little."]}, "run_times": {"this_property": ["r²SCAN+rVV10 single point with electric field gradients (5 atoms, 288 k-points): 30 s on 4 vCPUs (Intel Xeon)."]}}